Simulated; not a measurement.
{"material": "P-3m1 SbTe(0001) on Fm-3m CsH(100)", "family": "junctions of semiconductors and insulators", "design": {"substrate": "CsH", "film": "SbTe", "fit": 1}, "method": "Our DFT code. r²SCAN+rVV10 with PAW at 480 eV and a dipole correction, on two stoichiometric slabs that meet at one interface, in vacuum. A metal's slab is about 12 Å thick, and another's about 18 to 22 Å, or less in the densest crystals. The learned potential PET-MAD, with D3, thins the strained film, relaxes each slab's far face, and searches the placings of a few stored endings. It moves a magnetic metal, and some other magnets, only as a whole, and those thin as a usual metal does. For up to three pairs of endings, DFT then relaxes up to 6 Å on each side of the interface, with the rest of the film rigid, and the same atoms of each slab alone. The values are those of the pair with the highest work of separation less the cost of its two cuts, which is the potential's less what the bare slabs gain in DFT. Band edges are the unstrained bulk crystals' in HSE06, plus spin–orbit shifts from r²SCAN in VASP where an element is as heavy as Cu (in a magnet, only with Se, Br, Te or I). They are lined up by the atoms' potentials in each slab's middle, and followed to the interface along any field there. Where a metal's carriers enter r²SCAN's own bands, they are read just behind the relaxed atoms. The crystals were relaxed once beforehand in VASP's r²SCAN+rVV10, and PET-MAD ranked their faces.", "check_against_measurements": {"summary": "The valence offsets were compared with published measurements on 103 pairs, whatever face was measured, and the conduction offsets on 40, many of them derived from measured gaps. They were 0.91 and 0.93 eV off (root mean square). Half of the valence offsets were within 0.38 eV, but 19 missed by over 1 eV, and the worst by 3.9 eV. Sorted afterwards, those with a face that is said to be made neutral by a partly filled plane, or with a warning of a field, did no better than predicting no change, and those with a gap of over 6 eV were about 1.2 eV off. The work and the dipole are unchecked. About a fifth of the library was added after this comparison: most of its magnets, ordered alloys and semimetals, every crystal of over 24 atoms, and those with Pr, Nd or a noble gas.", "properties": {"valence offset": {"bar": "missed, with a mean error in a change of 0.92 eV, against a bar of 0.35 and 1.76 for predicting no change", "least_change_taken_as_resolved": "0.95 eV"}, "conduction offset": {"bar": "missed, with a mean error in a change of 0.70 eV, against a bar of 0.35 and 1.42 for predicting no change", "least_change_taken_as_resolved": "0.95 eV"}}}, "known_limit": "Our DFT code often warns that a k-mesh, which is shifted off Γ, lacks the crystal's symmetry. For 107 bulk crystals with that warning, the HSE06 gaps were within 0.1 eV of VASP's. Its effect on the slabs is untested.", "no_result": "The band edges of bulk SbTe couldn't be calculated, so no DFT was run on the interface. The electrons did not reach self-consistency.", "run_times": ["structure search with the learned potential PET-MAD and D3 (132 atoms): 149 s on 16 vCPUs (AMD EPYC).", "r²SCAN+rVV10 potentials and edges of a bulk crystal in our DFT code, 2 runs (2 to 12 atoms): 3 to 6 s each on 16 vCPUs (AMD EPYC).", "HSE06 band edges of a bulk crystal in our DFT code, 2 runs (2 to 12 atoms): 4 to 38 s each on 16 vCPUs (AMD EPYC)."]}